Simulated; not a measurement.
{"film": "amorphous In–Zn oxide (In:Zn = 1:5)", "defect": "a doubly ionised oxygen vacancy", "series": "Oxygen vacancies in whole cells of amorphous In–Ga–Zn oxides, from film to film", "method": "Plane-wave PAW DFT in our DFT code, at the one k-point (¼, ¼, ¼) and at the film's own fixed lattice. r²SCAN found the structures, with the middle of a smooth cutoff at 330 eV in the searches and then at 540 eV. HSE06, DD-PBE0 and HISS are single points at those structures, at 510 eV. DD-PBE0 has 1/ε∞ = 0.253 of exact exchange, by the film's calculated ε∞, and HISS is a double range-separated hybrid. An even number of electrons was relaxed without spin, and then tested for a lower magnetic state in r²SCAN, but not in the hybrids. \"HSE06, relaxed\" has each structure converged again in HSE06. The search alone was at the k-point (½, ½, ½). A site is named by the metals about its O in the perfect film. A vacancy's site is the O's place that is left over when all O are matched to those by the least movement. The vacancy was relaxed at every O, and again with each near O halfway into it. Further starts came from a learned potential, which relaxed nine hard shakes at every O, and annealed the 16 lowest sites for 16 ps at up to 900 K. The neutral vacancy was relaxed at every O and about the lowest ionised forms, with metals drawn together, but had no anneal of its own, which may raise the level. A neutral form counts only if it keeps its electrons, though one that gives them to the conduction band may lie lower. A minimum or a hop wasn't kept if its atoms that move over 0.5 Å (16 or more, for a neutral form) form a chain across the cell, and so join their own images. A glass can relax for good when it's disturbed. So at low or limiting minima the defect was undone and the film relaxed, and any gain of over 0.05 eV was added back there, and at each minimum that is nearer to that film than to the first. That test can miss a gain, so a low site may still owe some of its depth to one. It can also find a gain that a form hadn't taken, which puts that form too high. A vacancy's O was put back in its own place and in other holes, 24 of them for the lowest sites. Hops between those minima were then tried in rounds, the likeliest to carry the flow first, by nudged elastic bands, and each saddle was converged and relaxed down both sides. It gets the lesser of their gains, and lies no lower than either. A converged elastic band also joins its own ends, at its top, and a low one that failed to was run longer, with twice the images. A band can step over a narrow saddle or a gain, or pass through a minimum or a hop that spans the cell, and so may join its ends too low. A minimum's chain across the cell was counted from the first film. But once the search had ended, up to two refused minima of charge +2 were tested further, if they lay over 0.05 eV under the lowest and had no chain as counted from a film that had relaxed for good. Each was kept if it stayed that low after more tests for a gain, and also after allowing for its change against plain vacancies in a cell four times as large. A gain that those tests found was also added back at any kept minimum that is nearer to its film than to every earlier one. The long-range barrier is the top of the lowest way that was found from a site to its own periodic image, over the cell's lowest site, without the zero-point energy. The diffusivity D is that of one defect in equilibrium on the whole periodic network, as the mean of three axes. The search aims at the lowest way in any direction, so D is often that of one channel, which repeats from cell to cell. Rates are from harmonic transition-state theory with quantum modes and no thermal expansion, times Skodje and Truhlar's tunnelling factor for a parabolic barrier. A prefactor is one saddle's rate divided by exp(−barrier/kT), so it includes the zero-point energy, which the barrier leaves out. Every method's rate has r²SCAN's prefactor, in which any other mode within 15 cm⁻¹ of zero counts as 15. The modes are the whole cell's, at the search's settings. A site's share of the time includes its vibrations' free energy, and a rate from the lowest site counts only for that site's share. Only the sites and saddles that matter most were converged at 540 eV, and have their own hybrids and modes. The rest keep the search's energies, moved as those moved on average, though a hybrid can reorder them by a few tenths of an eV. A linear fit of ours, of the hybrids' energies to interatomic distances, then picked any further minima of charge +2 that a hybrid might put under the lowest, and up to three of those were converged too. One was passed over if it lay in another relaxed film, or if its own or a neighbour's undoing showed a gain in r²SCAN, or by that fit one of over half its depth in a hybrid. No value is the fit's. It also picked saddles to converge, where their assumed heights made a hybrid's way across seem too low or too high. A step's free energy is never taken as lower than that of either end. Where unconverged minima more than halved D in that way, the weightiest were converged too. A missed hop would make D too low, and a missed deeper site too high. A real film also has rarer and deeper sites than one cell, and other defects that trap, so fewer defects should move more slowly there. A formation energy has the Fermi level at the same method's conduction edge, with the atoms at rest, counts O from ½O₂ and H from ½H₂, and has Kumagai and Oba's correction for a charge's images, as the mean over the cell's converged structures at that charge. The level is the Fermi level at which the lowest forms that were found at the two charges tie, wherever they lie in the cell. It's counted from that edge, so one in the gap is negative. D is the vacancy's, as the net flow of O that it carries, and not a tracer's. D at the edge is for the Fermi level at the conduction edge, if the ionised vacancy freely becomes the cell's lowest neutral one, which is assumed not to move. That one's hops would raise it, and a lower neutral form would lower it. It leaves out the charge +1, and the change in vibrations between those two. In, Ga and Zn count as bonded to O within 2.65, 2.35 and 2.5 Å, and to H within 2.45, 2.2 and 2.25. A bond to O is broken or made if it passes that by 0.15 Å on both sides.", "film's_making": "The film is modelled by 6 cubic, periodic and stoichiometric cells of 150 atoms, with no surface and no hydrogen of their own. A learned potential cooled each from a melt, at 30 K/ps from 1,900 to 700 K, at no pressure. Most compositions were cooled more slowly, but those like this one then tend to crystallise. 2 more of this film's cells were dropped for beginning to crystallise. r²SCAN relaxed the cells to zero pressure, though a cube keeps a shear stress of about 1 GPa, and aged them: it put a vacancy (neutral, and +2) or a proton at each O, or a hydride beside each metal atom, relaxed, undid that and relaxed again, and kept any form that was over 0.04 eV lower with no O–O or metal–metal bond. A wider search can still find lower ones. A sputtered or ALD film isn't made so, and its structure may differ.", "known_errors": "An ionised vacancy's change fills much of so small a cell, so one cell's figures are rough. In six cells of different compositions, r²SCAN's search went on with more starts at every O, about 65% more hops and a longer anneal at 1,000 K. That found a lower way across in three, by 0.10 to 0.32 eV, and moved the barrier by 0.13 eV (root mean square; 9%) and D at 300 °C by 0.9 of a decade. In 12 cells the lowest site and the two weightiest saddles were converged again in a cell eight times as large, in r²SCAN at the lower cutoff and with no new search. The heights of 19 saddles moved by 0.27 eV (root mean square; 19% of the mean barrier), and by up to 0.8, while 5 didn't converge. None of those cells was of lowered density. A minimum that is nearer to several relaxed films than to the first takes the greatest of their gains, which may be too much. At the search's own sites every method takes r²SCAN's gain, which the lowest has in about a third of the cells. Some of a site's depth in a hybrid may be a gain of the film's that r²SCAN lacks. The remaining tests were of single hops in such films. At the full cutoff and with opposite finite differences, 12 hops' r²SCAN prefactors moved by 0.08 of a decade (root mean square; 20%), but the harmonic approximation itself wasn't tested. At the same structures, 31 r²SCAN barriers differed in VASP by 0.05 eV (root mean square; 6%). Against the RPA at the same structures, 36 barriers of defects with H were on average 12% lower in r²SCAN, and 7 to 8% in HSE06 and DD-PBE0, while HISS's scattered by 12%. For 24 of bare vacancies, the root mean square difference was 5% in HSE06 and DD-PBE0, 10% in r²SCAN and 14% in HISS.", "lab_check": "We found no measured barrier or rate that is known to be this defect's, so these values are unchecked. Models of films' anneals and transistors' drift that were built on like calculations have missed their tests against measurements.", "cell": {"name": "cell 3", "atoms": "In12 Zn60 O78", "side_Å": 12.24, "film's_density_g/cm³": 5.92, "defects_per_cm³": "5e+20"}, "search": "613 relaxations and 630 tried hops gave 526 minima and 287 saddles that were kept. Of those, 5 sites and 16 tops were converged at 540 eV and kept, which in r²SCAN at 300 °C have 83% of the defect's time and 36% of the resistance. The main ones are given.", "lowest_sites": [{"site": "O 108 (Zn4)", "film's_change": {"furthest_move": "O by 1.61 Å", "move_over_0.5_Å": "13 O and 5 Zn", "bonds_broken": "3 In–O and 12 Zn–O", "bonds_made": "11 Zn–O"}, "over_the_lowest_eV": {"r²SCAN": 0.0, "HSE06": 0.01, "DD-PBE0": 0.0, "HISS": 0.02, "HSE06, relaxed": 0.0}, "share_of_the_defect's_time_in_r²SCAN": {"100 °C": "28%", "400 °C": "15%"}, "notes": ["Here or in a minimum beside it the film itself has relaxed for good, for which 0.28 eV, from the search, was added to every method's energy."]}, {"site": "O 120 (InZn4)", "film's_change": {"furthest_move": "O by 0.85 Å", "move_over_0.5_Å": "1 O", "bonds_broken": "1 In–O", "bonds_made": "1 Zn–O"}, "over_the_lowest_eV": {"r²SCAN": 0.01, "HSE06": 0.04, "DD-PBE0": 0.05, "HISS": 0.19, "HSE06, relaxed": 0.05}, "share_of_the_defect's_time_in_r²SCAN": {"100 °C": "17%", "400 °C": "8%"}}, {"site": "O 120 (InZn4)", "film's_change": {"furthest_move": "Zn by 1.08 Å", "move_over_0.5_Å": "4 Zn and 6 O", "bonds_broken": "1 In–O and 7 Zn–O", "bonds_made": "5 Zn–O"}, "over_the_lowest_eV": {"r²SCAN": 0.03, "HSE06": 0.0, "DD-PBE0": 0.0, "HISS": 0.01, "HSE06, relaxed": 0.0}, "share_of_the_defect's_time_in_r²SCAN": {"100 °C": "15%", "400 °C": "13%"}}, {"site": "O 108 (Zn4)", "film's_change": {"furthest_move": "O by 1.62 Å", "move_over_0.5_Å": "12 O and 5 Zn", "bonds_broken": "2 In–O and 12 Zn–O", "bonds_made": "10 Zn–O"}, "over_the_lowest_eV": {"r²SCAN": 0.05, "HSE06": 0.04, "DD-PBE0": 0.04, "HISS": 0.0, "HSE06, relaxed": 0.04}, "share_of_the_defect's_time_in_r²SCAN": {"100 °C": "11%", "400 °C": "13%"}, "notes": ["Here or in a minimum beside it the film itself has relaxed for good, for which 0.28 eV, from the search, was added to every method's energy."]}, {"site": "O 120 (InZn4)", "film's_change": {"furthest_move": "Zn by 1.10 Å", "move_over_0.5_Å": "3 Zn and 6 O", "bonds_broken": "1 In–O and 5 Zn–O", "bonds_made": "4 Zn–O"}, "over_the_lowest_eV": {"r²SCAN": 0.06, "HSE06": 0.06, "DD-PBE0": 0.06, "HISS": 0.15, "HSE06, relaxed": 0.07}, "share_of_the_defect's_time_in_r²SCAN": {"100 °C": "25%", "400 °C": "25%"}}], "lowest_way_across_in_r²SCAN": {"steps": 18, "sites": "O 96 (Zn4), O 74 (InZn3), O 130 (In2Zn2), O 108 (Zn4), O 104 (Zn4), O 108 (Zn4), O 96 (Zn4)"}, "limiting_steps": [{"step": "the film rearranges about the defect", "top": "a saddle", "sites": ["Zn4"], "O_moves_Å": 1.09, "film's_change": {"furthest_move": "O by 1.09 Å", "move_over_0.5_Å": "3 O and 1 Zn", "bonds_broken": "3 Zn–O", "bonds_made": "1 In–O and 3 Zn–O"}, "moving_O's_metals": "Zn at 1.91 Å (4 O), Zn at 1.95 Å (5 O), Zn at 2.38 Å (5 O)", "imaginary_wavenumber_cm⁻¹": 115, "over_the_lowest_site_eV": {"r²SCAN": 1.21, "HISS": 1.62}, "prefactor_from_r²SCAN's_lowest_site_THz": {"100 °C": 1800.0, "200 °C": 1400.0, "300 °C": 1200.0, "400 °C": 1100.0}, "share_of_the_network's_resistance_in_r²SCAN": {"100 °C": "61%", "400 °C": "25%"}, "sets_the_barrier_in": ["r²SCAN", "HSE06", "DD-PBE0", "HSE06, relaxed"], "notes": ["Here or in a minimum beside it the film itself has relaxed for good, for which 0.11 eV, from the search, was added to every method's energy."]}, {"step": "the film rearranges about the defect", "top": "a saddle", "sites": ["Zn4"], "O_moves_Å": 1.09, "film's_change": {"furthest_move": "O by 1.09 Å", "move_over_0.5_Å": "2 O and 2 Zn", "bonds_broken": "1 In–O and 3 Zn–O", "bonds_made": "3 Zn–O"}, "moving_O's_metals": "Zn at 1.91 Å (4 O), Zn at 1.95 Å (5 O), Zn at 2.25 Å (5 O)", "imaginary_wavenumber_cm⁻¹": 111, "over_the_lowest_site_eV": {"r²SCAN": 1.3, "HSE06": 1.38, "DD-PBE0": 1.39, "HISS": 1.62, "HSE06, relaxed": 1.39}, "prefactor_from_r²SCAN's_lowest_site_THz": {"100 °C": 670.0, "200 °C": 550.0, "300 °C": 500.0, "400 °C": 470.0}, "share_of_the_network's_resistance_in_r²SCAN": {"100 °C": "1%", "400 °C": "3%"}, "notes": ["Here or in a minimum beside it the film itself has relaxed for good, for which 0.20 eV, from the search, was added to every method's energy."]}, {"step": "the film rearranges about the defect", "top": "a saddle", "sites": ["Zn4"], "O_moves_Å": 0.86, "film's_change": {"furthest_move": "O by 0.86 Å", "move_over_0.5_Å": "2 O and 1 Zn", "bonds_broken": "1 In–O", "bonds_made": "2 Zn–O"}, "moving_O's_metals": "Zn at 1.84 Å (4 O), Zn at 1.88 Å (4 O), Zn at 1.91 Å (3 O)", "imaginary_wavenumber_cm⁻¹": 85, "over_the_lowest_site_eV": {"r²SCAN": 1.36, "HSE06": 1.4, "DD-PBE0": 1.4, "HISS": 1.46, "HSE06, relaxed": 1.41}, "prefactor_from_r²SCAN's_lowest_site_THz": {"100 °C": 34.0, "200 °C": 34.0, "300 °C": 35.0, "400 °C": 35.0}, "share_of_the_network's_resistance_in_r²SCAN": {"100 °C": "0%", "400 °C": "1%"}}, {"step": "O moves into the vacancy", "top": "a saddle", "sites": ["Zn4", "Zn4"], "O_moves_Å": 1.74, "film's_change": {"furthest_move": "O by 1.74 Å", "move_over_0.5_Å": "3 O and 2 Zn", "bonds_broken": "4 Zn–O", "bonds_made": "3 Zn–O"}, "moving_O's_metals": "Zn at 1.87 Å (4 O), Zn at 1.89 Å (4 O), Zn at 2.37 Å (5 O)", "atoms_within_3.5_Å_of_the_moving_O_xyz": "O 0.00 0.00 0.00; Zn -0.58 0.54 -1.70; Zn 0.29 -1.14 1.49; Zn -1.66 0.70 1.54; O 0.07 1.30 2.17; Zn 1.63 1.68 1.06; O -2.55 0.89 -1.61; O -1.96 -2.23 -1.11; Zn -3.09 -0.66 -0.59; O 0.31 2.26 -2.30; O -1.64 -1.36 2.54; Zn -0.28 -3.23 -0.66; O 1.40 -2.67 -1.40; O 0.26 -3.10 1.20; Zn 2.81 -1.69 -0.73; Zn 2.11 1.42 -2.22; O 2.80 2.03 -0.41", "imaginary_wavenumber_cm⁻¹": 139, "over_the_lowest_site_eV": {"r²SCAN": 1.4, "HSE06": 1.47, "DD-PBE0": 1.46, "HISS": 1.51, "HSE06, relaxed": 1.47}, "prefactor_from_r²SCAN's_lowest_site_THz": {"100 °C": 8.1, "200 °C": 8.9, "300 °C": 9.3, "400 °C": 9.6}, "share_of_the_network's_resistance_in_r²SCAN": {"100 °C": "0%", "400 °C": "0%"}, "sets_the_barrier_in": ["HISS"]}], "long-range_barrier_eV": {"r²SCAN": 1.21, "HISS": 1.51}, "its_range_across_methods": {"eV": 0.3, "percent_of_their_mean": 22}, "that_barrier_plus_the_lowest_site's_formation_energy_eV": {"r²SCAN": 2.9, "HISS": 4.28}, "plainly_relaxed_vacancies_over_the_lowest_site_in_r²SCAN_eV": {"least": 0.01, "median": 1.62}, "level_(+2/0)_between_the_lowest_forms,_from_the_conduction_edge_eV": {"r²SCAN": 0.6, "HSE06": 0.39, "DD-PBE0": 0.08, "HISS": 0.13, "HSE06, relaxed": 0.38}, "diffusivity": {"100 °C": {"log10_of_D_in_cm²/s": {"r²SCAN": -16.1, "HSE06": -17.2, "DD-PBE0": -17.3, "HISS": -20.9, "HSE06, relaxed": -17.3}, "range_in_decades": 4.7, "log10_of_D_at_the_edge": "the same"}, "200 °C": {"log10_of_D_in_cm²/s": {"r²SCAN": -13.0, "HSE06": -13.8, "DD-PBE0": -13.9, "HISS": -16.6, "HSE06, relaxed": -13.9}, "range_in_decades": 3.6, "log10_of_D_at_the_edge": "the same"}, "300 °C": {"log10_of_D_in_cm²/s": {"r²SCAN": -11.0, "HSE06": -11.6, "HISS": -13.8}, "range_in_decades": 2.8, "log10_of_D_at_the_edge": "the same"}, "400 °C": {"log10_of_D_in_cm²/s": {"r²SCAN": -9.6, "HSE06": -10.1, "DD-PBE0": -10.2, "HISS": -11.9, "HSE06, relaxed": -10.2}, "range_in_decades": 2.2, "log10_of_D_at_the_edge": "the same"}}, "Arrhenius_fit_of_D": {"activation_energy_eV": {"r²SCAN": 1.08, "HISS": 1.5}, "log10_of_D0_in_cm²/s": {"r²SCAN": -1.5, "HSE06": -1.4, "DD-PBE0": -1.3, "HISS": -0.7, "HSE06, relaxed": -1.3}}, "notes": ["The defect was undone at 61 minima of charge +2, and gains of up to 0.50 eV were added back at 74 of all 526. Without that, r²SCAN's barrier in the search would be 1.43 eV and not 1.24.", "In the search's r²SCAN a refused minimum lay 0.65 eV (52% of the long-range barrier) under the lowest site, in a film that had relaxed for good, with the gain that was then known added back. It wasn't kept, as its own or a neighbouring minimum's test found a still lower film, though it may not have taken all that gain.", "In the search's r²SCAN a refused minimum lay 0.54 eV (43% of the long-range barrier) under the lowest site, in a film that had relaxed for good, with the gain that was then known added back. It wasn't kept, as its own or a neighbouring minimum's test found a still lower film, though it may not have taken all that gain.", "After those tests another refused minimum of that sort lay 0.20 eV (16% of the long-range barrier) under the lowest that is kept, in the search's r²SCAN. It didn't have the full tests, which most such minima fail.", "The closing checks raised the way's top by 0.11 eV in r²SCAN, and no other way was tried after that.", "At 4 of the converged sites and tops the run in relaxed HSE06 failed or moved away, so the HSE06 single point stands in, plus the others' mean change on relaxing."], "run_times": ["rough r²SCAN relaxations of a search, in our DFT code, 254 runs (150 atoms): 43 to 1,473 s each on 4 vCPUs (AMD EPYC, Intel Xeon).", "rough r²SCAN searches for saddles, from guesses or nudged elastic bands, with their descents, in our DFT code, 450 runs (149 atoms): 84 to 3,650 s each on 4 vCPUs (AMD EPYC, Intel Xeon).", "rough r²SCAN nudged elastic bands with twice the images, and their saddles and descents, in our DFT code (149 atoms): 506 s on 8 vCPUs (AMD EPYC).", "r²SCAN relaxation and single point, in our DFT code, 8 runs (149 atoms): 165 to 339 s each on 8 vCPUs (Intel Xeon).", "single points in HSE06, DD-PBE0, HISS, with the search for lower states, in our DFT code, 21 runs (149 atoms): 34 to 60 s each on one H100.", "HSE06 relaxation and single point, in our DFT code, 8 runs (149 atoms): 20 to 31 s each on one H100.", "the whole cell's rough r²SCAN force constants, by finite differences, in our DFT code, 18 runs (149 atoms): 100 to 170 s each on one H100.", "r²SCAN saddle search and single point, in our DFT code, 13 runs (149 atoms): 148 to 541 s each on 8 vCPUs (AMD EPYC, Intel Xeon).", "HSE06 saddle search and single point, in our DFT code, 12 runs (149 atoms): 21 to 52 s each on one H100.", "the molecule O₂ in each method, in our DFT code (2 atoms): 44 s on one H200."]}